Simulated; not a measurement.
{"series": "In clusters on Ag(111)", "what_changes": "the number of atoms", "about": "These values are gathered from the members' own records, and the series may have further members that aren't given here. A pair of members is compared in the methods that have both. The methods disagree on it if two put it in opposite orders, each by more than any stated margin, and it's otherwise too close to tell if one is within that margin. Signs are counted likewise. A percentage is null where the mean size is within the margin. Agreement between methods doesn't show that they're right.", "quantities": [{"quantity": "binding of the last atom, against a lone adatom, in eV", "methods_and_checks": ["Slab DFT in our DFT code, on the lowest flat and heaped clusters that a search with learned potentials and DFT found. Each semilocal method relaxed those, and any hybrid's or VASP's values are single points. A positive binding is a gain. One that breaks or much stretches a bond of the slab counts as reacted, and is used only where no other was found, or where most clusters react. A cluster is heaped if an atom sits on top of others, or stands over 1.2 Å above one and clearly further from the slab, so an upright one counts. Any other is called flat, and can be tilted, puckered or even three-dimensional. Either may be a saddle. This method missed our own marks against measurements. In r²SCAN+rVV10, dimers' binding on metals had a median error of 47% (0.09 eV; always guessing the measured median gives 34%), too strong in 6 of 14, with the right sign in 10 of 11 changes over 0.1 eV. Lone atoms' binding, nearly all on metals, had a median error of 26% (0.53 eV; always guessing the measured median gives 15%), too strong in 21 of 26, with the right sign in 48 of 62 changes over 0.1 eV. Whether the flat cluster of six is the lower gave the observed wetting in 50 of 59 pairs, and wrongly said 'wets' in 9 and 'does not wet' in 0, while guessing that metals alone are wetted gets 50. No nitride, silica or passivated face was among these. The search can miss a form's lowest cluster, and the slab, its mesh or a sheet's cell can be too small. A search of twice the effort from another seed, on 25 random pairs whose surface mostly stays intact, ended over 0.1 eV lower for 8 of 129 structures and as much higher for 1 (by at most 1.2 eV, or 11% of that one's binding against free atoms). It found 6 forms that the first hadn't, and missed 3. With a denser mesh (and a metal one layer thicker) or a wider sheet, the binding per atom of 12 clusters of four against free atoms moved by at most 0.09 eV (2%). Heaped less flat moved by at most 0.11 eV (10% of its mean size), but for one case whose new search missed the lowest heap, by 2.0 eV."], "members": [{"member": "2 atoms", "r²SCAN+rVV10": 0.23, "RPBE": 0.13, "PBEsol": 0.2}, {"member": "3 atoms", "r²SCAN+rVV10": 0.4, "RPBE": 0.29, "PBEsol": 0.33}, {"member": "4 atoms", "note": "Its own record lists doubts.", "r²SCAN+rVV10": 0.46, "RPBE": 0.31, "PBEsol": 0.4}, {"member": "5 atoms", "note": "Its own record lists doubts.", "r²SCAN+rVV10": 0.56, "RPBE": 0.38, "PBEsol": 0.49}, {"member": "6 atoms", "note": "Its own record lists doubts.", "r²SCAN+rVV10": 0.58, "RPBE": 0.41, "PBEsol": 0.49}], "agreement": {"margin": 0.05, "all methods": {"on_each_member's_sign": {"agree": 5, "disagree": 0}, "on_each_pair's_order": {"agree": 8, "disagree": 0, "too_close_to_tell": 2}}, "RPBE against r²SCAN+rVV10": {"on_each_member's_sign": {"agree": 5, "disagree": 0}, "on_each_pair's_order": {"agree": 8, "disagree": 0, "too_close_to_tell": 2}, "mean_difference": -0.142, "mean_absolute_difference_as_percent_of_the_mean_size": 31.8, "mean_absolute_difference_in_changes_between_members_as_percent_of_their_mean_size": 25.6}, "PBEsol against r²SCAN+rVV10": {"on_each_member's_sign": {"agree": 5, "disagree": 0}, "on_each_pair's_order": {"agree": 9, "disagree": 0, "too_close_to_tell": 1}, "mean_difference": -0.064, "mean_absolute_difference_as_percent_of_the_mean_size": 14.3, "mean_absolute_difference_in_changes_between_members_as_percent_of_their_mean_size": 15.1}}}, {"quantity": "heaped less flat, for the whole cluster (positive if flat is lower), in eV", "methods_and_checks": ["Slab DFT in our DFT code, on the lowest flat and heaped clusters that a search with learned potentials and DFT found. Each semilocal method relaxed those, and any hybrid's or VASP's values are single points. A positive binding is a gain. One that breaks or much stretches a bond of the slab counts as reacted, and is used only where no other was found, or where most clusters react. A cluster is heaped if an atom sits on top of others, or stands over 1.2 Å above one and clearly further from the slab, so an upright one counts. Any other is called flat, and can be tilted, puckered or even three-dimensional. Either may be a saddle. This method missed our own marks against measurements. In r²SCAN+rVV10, dimers' binding on metals had a median error of 47% (0.09 eV; always guessing the measured median gives 34%), too strong in 6 of 14, with the right sign in 10 of 11 changes over 0.1 eV. Lone atoms' binding, nearly all on metals, had a median error of 26% (0.53 eV; always guessing the measured median gives 15%), too strong in 21 of 26, with the right sign in 48 of 62 changes over 0.1 eV. Whether the flat cluster of six is the lower gave the observed wetting in 50 of 59 pairs, and wrongly said 'wets' in 9 and 'does not wet' in 0, while guessing that metals alone are wetted gets 50. No nitride, silica or passivated face was among these. The search can miss a form's lowest cluster, and the slab, its mesh or a sheet's cell can be too small. A search of twice the effort from another seed, on 25 random pairs whose surface mostly stays intact, ended over 0.1 eV lower for 8 of 129 structures and as much higher for 1 (by at most 1.2 eV, or 11% of that one's binding against free atoms). It found 6 forms that the first hadn't, and missed 3. With a denser mesh (and a metal one layer thicker) or a wider sheet, the binding per atom of 12 clusters of four against free atoms moved by at most 0.09 eV (2%). Heaped less flat moved by at most 0.11 eV (10% of its mean size), but for one case whose new search missed the lowest heap, by 2.0 eV."], "members": [{"member": "4 atoms", "note": "Its own record lists doubts.", "r²SCAN+rVV10": 0.73, "RPBE": 0.45, "PBEsol": 0.68}, {"member": "5 atoms", "note": "Its own record lists doubts.", "r²SCAN+rVV10": 0.61, "RPBE": 0.32, "PBEsol": 0.56}, {"member": "6 atoms", "note": "Its own record lists doubts.", "r²SCAN+rVV10": 0.77, "RPBE": 0.45, "PBEsol": 0.7}], "agreement": {"margin": 0.05, "all methods": {"on_each_member's_sign": {"agree": 3, "disagree": 0}, "on_each_pair's_order": {"agree": 2, "disagree": 0, "too_close_to_tell": 1}}, "RPBE against r²SCAN+rVV10": {"on_each_member's_sign": {"agree": 3, "disagree": 0}, "on_each_pair's_order": {"agree": 2, "disagree": 0, "too_close_to_tell": 1}, "mean_difference": -0.297, "mean_absolute_difference_as_percent_of_the_mean_size": 42.2, "mean_absolute_difference_in_changes_between_members_as_percent_of_their_mean_size": 25.0}, "PBEsol against r²SCAN+rVV10": {"on_each_member's_sign": {"agree": 3, "disagree": 0}, "on_each_pair's_order": {"agree": 2, "disagree": 0, "too_close_to_tell": 1}, "mean_difference": -0.0567, "mean_absolute_difference_as_percent_of_the_mean_size": 8.1, "mean_absolute_difference_in_changes_between_members_as_percent_of_their_mean_size": 12.5}}}]}